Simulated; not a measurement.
{"formula": "YZrPt", "space_group": "Pnma", "property": "plasma frequency and Fermi velocity", "method": {"name": "r²SCAN", "program": "The DFT code and BoltzTraP2 26.3.1", "known_error": "In our tests on 28 metals, its plasma frequencies missed the measured ones by 13% in the median and were mostly too high, most of all in the magnets Fe and FeSn, at 1.7 and 2.6 times the measured."}, "notes": ["BoltzTraP2 interpolated the bands from 882 irreducible k-points. The sums over the Fermi surface are at 300 K, without spin–orbit coupling. The plasma frequency is Drude's, unscreened. All electrons are taken to have one mean free path λ, which isn't calculated. Correlations that make electrons heavier are left out."], "caution": "The crystal's structure or ground state is in some doubt; see the notes after the results.", "values": {"plasma_frequency_eV": 2.68, "rms_fermi_velocity_1e5_m_per_s": 2.84, "resistivity_times_mean_free_path_1e-16_ohm_m2": 21.6, "lowest_plasma_frequency_eV": 2.29, "highest_plasma_frequency_eV": 3.01, "resistivity_times_mean_free_path_along_best_axis_1e-16_ohm_m2": 17.5, "resistivity_times_mean_free_path_along_worst_axis_1e-16_ohm_m2": 32.3}, "structure": {"cell": {"a": 7.165, "b": 4.693, "c": 8.17}, "sites": [["Y", "4c", 0.0163, 0.25, 0.1773], ["Zr", "4c", 0.1467, 0.25, 0.5817], ["Pt", "4c", 0.2745, 0.25, 0.908]], "relaxed_in": "r²SCAN", "starting_structure": "a guess, made by putting other elements into another crystal's structure, and relaxing or resizing it with learned potentials"}, "ground_state": {"method": "r²SCAN", "program": "dft", "energy_above_hull_meV_per_atom": 0, "magnetic_order": "none"}, "notes_on_the_results": {"notes": ["The plasma frequency is 3.01 eV along a, 2.70 along c and 2.29 along b, with a root mean square of 2.68. On their own k-mesh, these sums have 0.78 states per eV and atom at the Fermi level.", "The resistivity times λ is 17.5 × 10⁻¹⁶ Ω m² along a, 19.7 along c and 32.3 along b, with a harmonic mean of 21.6.", "The remaining notes are on the crystal's structure and ground state.", "Learned potentials relaxed some other structures of this formula and put them higher, and DFT didn't calculate them, so one may still be lower."]}, "run_times": {"this_property": ["r²SCAN single point with band energies, 7 runs (12 atoms, 168 k-points): from 11 s (bands at 60 k-points) to 62 s (bands at 882 k-points) on 16 vCPUs, summing to 3.0 min.", "BoltzTraP2, band interpolation and Boltzmann transport, 4 runs (12 atoms, 8 bands): from 3 s (60 irreducible k-points) to 5 s (882 irreducible k-points) on 4 vCPUs (Intel Xeon), summing to 14 s.", "Together these used 49 vCPU-minutes."]}}